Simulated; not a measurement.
{"series": "Adsorption of water and the alcohols, ROH, on Si(111), with one H on each top Si atom, beyond DFT", "what_changes": "the group R", "about": "These values are gathered from the members' own records, and the series may have further members that aren't given here. A pair of members is compared in the methods that have both. The methods disagree on it if two put it in opposite orders, each by more than any stated margin, and it's otherwise too close to tell if one is within that margin. Signs are counted likewise. A percentage is null where the mean size is within the margin. Agreement between methods doesn't show that they're right.", "quantities": [{"quantity": "adsorption energy, in eV", "methods_and_checks": ["Plane-wave PAW DFT, with one adsorbate in a periodic slab's cell. A learned potential proposed the poses, r²SCAN+rVV10 relaxed the best, and the other functionals took its lowest structure, which they relaxed again on metals and left as it was elsewhere, so another form may be lower in them. Each value is for the lowest structure found in which the adsorbate stays whole, counted from the clean slab and the free adsorbate, and is negative for binding. A member that reacted in every start, or in effect in its lowest structure, is missing. Reactions weren't searched for and no barrier was calculated, so a member with no remark on a lower product may be only metastable too. Members can also differ in their cell, as each one's coverage shows, and unlike surfaces in their slab's thickness and in how fully they're ended. The methods beyond DFT are single points on r²SCAN+rVV10's structures. The RPA takes the whole slab and PBEsol's orbitals, and rSE adds renormalised single excitations. A CCSD(T)-corrected value is RPA+rSE's on the slab, or failing that r²SCAN+rVV10's, plus CCSD(T)'s difference from it on a capped cluster."], "members": [{"member": "H2O", "note": "0.9 per nm²; no bond to the surface; in r²SCAN+rVV10 its class is unchecked against measurements; in CCSD(T) its class is unchecked against measurements", "CCSD(T)-corrected": -0.09, "RPA+rSE": -0.11, "RPA": -0.05, "r²SCAN+rVV10": -0.11, "rev-vdW-DF2": -0.11, "RPBE-D3": -0.1, "HSE06-D3": -0.12, "ωB97M-V": -0.11}, {"member": "MeOH", "note": "0.9 per nm²; no bond to the surface; in r²SCAN+rVV10 its class is unchecked against measurements; in CCSD(T) its class is unchecked against measurements", "CCSD(T)-corrected": -0.17, "RPA+rSE": -0.2, "RPA": -0.12, "r²SCAN+rVV10": -0.19, "rev-vdW-DF2": -0.18, "RPBE-D3": -0.17, "HSE06-D3": -0.2, "ωB97M-V": -0.21}, {"member": "EtOH", "note": "0.9 per nm²; no bond to the surface; in r²SCAN+rVV10 its class is unchecked against measurements; in CCSD(T) its class is unchecked against measurements", "CCSD(T)-corrected": -0.2, "RPA+rSE": -0.22, "RPA": -0.14, "r²SCAN+rVV10": -0.22, "rev-vdW-DF2": -0.21, "RPBE-D3": -0.21, "HSE06-D3": -0.24, "ωB97M-V": -0.25}], "agreement": {"margin": 0.05, "all methods": {"on_each_member's_sign": {"agree": 2, "disagree": 0, "too_close_to_tell": 1}, "on_each_pair's_order": {"agree": 2, "disagree": 0, "too_close_to_tell": 1}}, "RPA+rSE against CCSD(T)-corrected": {"on_each_member's_sign": {"agree": 3, "disagree": 0}, "on_each_pair's_order": {"agree": 2, "disagree": 0, "too_close_to_tell": 1}, "mean_difference": -0.0233, "mean_absolute_difference_as_percent_of_the_mean_size": 15.2, "mean_absolute_difference_in_changes_between_members_as_percent_of_their_mean_size": 9.1}, "RPA against CCSD(T)-corrected": {"on_each_member's_sign": {"agree": 2, "disagree": 0, "too_close_to_tell": 1}, "on_each_pair's_order": {"agree": 2, "disagree": 0, "too_close_to_tell": 1}, "mean_difference": 0.05, "mean_absolute_difference_as_percent_of_the_mean_size": 32.6, "mean_absolute_difference_in_changes_between_members_as_percent_of_their_mean_size": 18.2}, "r²SCAN+rVV10 against CCSD(T)-corrected": {"on_each_member's_sign": {"agree": 3, "disagree": 0}, "on_each_pair's_order": {"agree": 2, "disagree": 0, "too_close_to_tell": 1}, "mean_difference": -0.02, "mean_absolute_difference_as_percent_of_the_mean_size": 13.0, "mean_absolute_difference_in_changes_between_members_as_percent_of_their_mean_size": 0.0}, "rev-vdW-DF2 against CCSD(T)-corrected": {"on_each_member's_sign": {"agree": 3, "disagree": 0}, "on_each_pair's_order": {"agree": 2, "disagree": 0, "too_close_to_tell": 1}, "mean_difference": -0.0133, "mean_absolute_difference_as_percent_of_the_mean_size": 8.7, "mean_absolute_difference_in_changes_between_members_as_percent_of_their_mean_size": 9.1}, "RPBE-D3 against CCSD(T)-corrected": {"on_each_member's_sign": {"agree": 3, "disagree": 0}, "on_each_pair's_order": {"agree": 2, "disagree": 0, "too_close_to_tell": 1}, "mean_difference": -0.00667, "mean_absolute_difference_as_percent_of_the_mean_size": 4.3, "mean_absolute_difference_in_changes_between_members_as_percent_of_their_mean_size": 9.1}, "HSE06-D3 against CCSD(T)-corrected": {"on_each_member's_sign": {"agree": 3, "disagree": 0}, "on_each_pair's_order": {"agree": 2, "disagree": 0, "too_close_to_tell": 1}, "mean_difference": -0.0333, "mean_absolute_difference_as_percent_of_the_mean_size": 21.7, "mean_absolute_difference_in_changes_between_members_as_percent_of_their_mean_size": 9.1}, "ωB97M-V against CCSD(T)-corrected": {"on_each_member's_sign": {"agree": 3, "disagree": 0}, "on_each_pair's_order": {"agree": 2, "disagree": 0, "too_close_to_tell": 1}, "mean_difference": -0.0367, "mean_absolute_difference_as_percent_of_the_mean_size": 23.9, "mean_absolute_difference_in_changes_between_members_as_percent_of_their_mean_size": 27.3}}}]}